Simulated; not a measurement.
{"series": "Guests on sites of B at the coherent twin boundary on (1 1 1) in zinc-blende BAs", "what_changes": "the guest", "about": "These values are gathered from the members' own records, and the series may have further members that aren't given here. A pair of members is compared in the methods that have both. The methods disagree on it if two put it in opposite orders, each by more than any stated margin, and it's otherwise too close to tell if one is within that margin. Signs are counted likewise. A percentage is null where the mean size is within the margin. Agreement between methods doesn't show that they're right.", "quantities": [{"quantity": "the segregation energy on the site nearest the fault's middle, in eV", "methods_and_checks": [{"for": ["Mn on a site of B, at a charge of −1"], "about": "Each energy is against a site far from the fault, and is negative where the fault binds the guest. The fault is polar: in r²SCAN an electron's potential energy steps by −0.027 eV across it, as the height rises towards the cation face. So a negative guest lies 0.027 eV higher anywhere below the fault, until free carriers screen the step. Its energies are shifted to count from the crystal on the other side, with the repeated cell's own field taken out. Every method takes r²SCAN's step, so they agree more than they otherwise would. r²SCAN relaxed a member in the DFT code, with plane waves and PAW, and any other functional is a single point on that structure, scaled to its own volume but for HSE06 and TASK. No segregation energy has been checked against a measurement."}, {"for": ["Fe on a site of B, neutral"], "about": "Each energy is against a site far from the fault, and is negative where the fault binds the guest. r²SCAN relaxed a member in the DFT code, with plane waves and PAW, and any other functional is a single point on that structure, scaled to its own volume but for HSE06 and TASK. No segregation energy has been checked against a measurement."}], "members": [{"member": "Mn on a site of B, at a charge of −1", "r2SCAN": -0.112, "HSE06": -0.098, "PBEsol": -0.108}, {"member": "Fe on a site of B, neutral", "note": "In HSE06 the largest moments at the main sites are 1.46, 3.5 and 3.51 μB, unlike r²SCAN's, so its energies are of another magnetic state.", "r2SCAN": 0.058, "HSE06": -0.112, "PBEsol": 0.082}], "agreement": {"margin": 0.01, "all methods": {"on_each_member's_sign": {"agree": 1, "disagree": 1}, "on_each_pair's_order": {"agree": 0, "disagree": 1}}, "HSE06 against r2SCAN": {"on_each_member's_sign": {"agree": 1, "disagree": 1}, "on_each_pair's_order": {"agree": 0, "disagree": 1}, "mean_difference": -0.078, "mean_absolute_difference_as_percent_of_the_mean_size": 108.2, "mean_absolute_difference_in_changes_between_members_as_percent_of_their_mean_size": 108.2}, "PBEsol against r2SCAN": {"on_each_member's_sign": {"agree": 2, "disagree": 0}, "on_each_pair's_order": {"agree": 1, "disagree": 0}, "mean_difference": 0.014, "mean_absolute_difference_as_percent_of_the_mean_size": 16.5, "mean_absolute_difference_in_changes_between_members_as_percent_of_their_mean_size": 11.8}}}, {"quantity": "the segregation energy on the next site, 1.7 Å from the fault's middle, in eV", "methods_and_checks": [{"for": ["Mn on a site of B, at a charge of −1"], "about": "Each energy is against a site far from the fault, and is negative where the fault binds the guest. The fault is polar: in r²SCAN an electron's potential energy steps by −0.027 eV across it, as the height rises towards the cation face. So a negative guest lies 0.027 eV higher anywhere below the fault, until free carriers screen the step. Its energies are shifted to count from the crystal on the other side, with the repeated cell's own field taken out. Every method takes r²SCAN's step, so they agree more than they otherwise would. r²SCAN relaxed a member in the DFT code, with plane waves and PAW, and any other functional is a single point on that structure, scaled to its own volume but for HSE06 and TASK. No segregation energy has been checked against a measurement."}, {"for": ["Fe on a site of B, neutral"], "about": "Each energy is against a site far from the fault, and is negative where the fault binds the guest. r²SCAN relaxed a member in the DFT code, with plane waves and PAW, and any other functional is a single point on that structure, scaled to its own volume but for HSE06 and TASK. No segregation energy has been checked against a measurement."}], "members": [{"member": "Mn on a site of B, at a charge of −1", "r2SCAN": -0.1, "HSE06": -0.104, "PBEsol": -0.081}, {"member": "Fe on a site of B, neutral", "note": "In HSE06 the largest moments at the main sites are 1.46, 3.5 and 3.51 μB, unlike r²SCAN's, so its energies are of another magnetic state.", "r2SCAN": -0.016, "HSE06": -0.042, "PBEsol": 0.004}], "agreement": {"margin": 0.01, "all methods": {"on_each_member's_sign": {"agree": 1, "disagree": 0, "too_close_to_tell": 1}, "on_each_pair's_order": {"agree": 1, "disagree": 0}}, "HSE06 against r2SCAN": {"on_each_member's_sign": {"agree": 2, "disagree": 0}, "on_each_pair's_order": {"agree": 1, "disagree": 0}, "mean_difference": -0.015, "mean_absolute_difference_as_percent_of_the_mean_size": 25.9, "mean_absolute_difference_in_changes_between_members_as_percent_of_their_mean_size": 26.2}, "PBEsol against r2SCAN": {"on_each_member's_sign": {"agree": 1, "disagree": 0, "too_close_to_tell": 1}, "on_each_pair's_order": {"agree": 1, "disagree": 0}, "mean_difference": 0.0195, "mean_absolute_difference_as_percent_of_the_mean_size": 33.6, "mean_absolute_difference_in_changes_between_members_as_percent_of_their_mean_size": 1.2}}}]}